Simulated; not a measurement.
{"step": "SiH3I* → SiH2I* + H*", "face": "ZrSi₂(021)", "method": "r²SCAN+rVV10 single points in two plane-wave PAW programs, our DFT code and VASP 6.6.1 (at 600 eV, mostly on its GW or hard potentials, with real-space projectors and from a rough start in RPBE), on a saddle and the minima on its two sides, as rev-vdW-DF2 made them from a learned potential's path. They share the slab of 54 atoms, the k-mesh and the smearing. Both values are without spin, so that they can be compared. rev-vdW-DF2 found no moment at the saddle, though r²SCAN may have a lower, magnetic state. The minima needn't be the lowest states of the reactants and products, and a star marks what is adsorbed. This tests the programs, and says nothing of the functional's own error.", "bonded": {"before": "Si to 1 Zr; H to 1 Zr", "top": "Si to 1 Zr; H to 1 Zr", "after": "Si to 1 Si; H to 1 Si and 2 Zr; I to 1 Zr"}, "top_above_the_minimum_before_it_eV": {"our DFT code": 0.171, "VASP": 0.182, "difference": "0.011 eV, 6.2% of their mean size"}, "top_above_the_minimum_after_it_eV": {"our DFT code": 0.928, "VASP": 0.936, "difference": "0.008 eV, 0.9% of their mean size"}, "run_times": ["r²SCAN+rVV10 single point on a slab in our DFT code, with a search for lower electronic states, 3 runs (59 atoms): 110 to 120 s each on 16 vCPUs (AMD EPYC, Intel Xeon)."]}